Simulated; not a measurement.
{"reaction": "IrF6 + Ga(CH3)3 → Ir(CH3)F5 + Ga(CH3)2F", "what": "Exchange of ligands in the gas: F on Ir changes places with CH3 on the Ga of Ga(CH3)3.", "about": "One reaction of two uncharged molecules in the gas. The first is a precursor for atomic layer or chemical vapour deposition, a fragment of one or the product of its earlier exchanges, and the other a co-reactant, etchant, by-product or radical that it may meet. Such reactions run where doses overlap, and are only analogues of those on a surface. The reaction was listed by rule, so the same pair may react faster in another way, and its molecules may never have been made. Each is taken as a monomer, though some, such as BH3 and many of Al's, dimerise. Formulas show which atoms are joined, and no multiple bonds.", "method": {"program": "PySCF 2.15.1, in Gaussian basis sets with density fitting. Elements beyond Kr have scalar-relativistic core potentials, and lighter ones no relativity.", "search": "The learned potential OrbMol-v2 searched each molecule's shapes, conformers and spins. It sought the path from random guesses with the bonds half made, and by drawing the free molecules together, and followed each saddle down on both sides. Isomers of one complex are taken to interconvert freely.", "structures": "The lowest few forms of each molecule and the lowest path's saddles were relaxed in ωB97X-D3(BJ), in def2-TZVP with def2-SVP on C and H. So were that path's intermediates, and the reactants' complex and the deepest one where the potential binds them by over 34 kJ/mol, in one whole spin. That functional also gave the harmonic vibrations (by finite differences), the dipoles, the Mayer bond orders and the Hirshfeld charges, whose free atoms are spherical, spin-restricted Hartree–Fock ones.", "energies": "Single points on those structures in def2-TZVPD, with no counterpoise correction. ωB97M-V is the main method, and each molecule has the spin that is lowest in it. Open shells are unrestricted, and so is a singlet saddle, pair's complex or molecule with a partly filled d shell, where ωB97X-D3(BJ) finds that lower. Those states were tested for stability only in that functional, from which the others start. The d⁰ molecules of Cr, Ru and Os were tested too, unless a doubt says otherwise, but are taken as open shells only where all four functionals prefer that by 8 kJ/mol or more, since exact exchange favours it. Other singlet molecules are restricted and untested. r²SCAN has no exact exchange, and usually puts barriers too low. Spin–orbit coupling is left out, but for the levels of free O, OH and halogen atoms, which are from separate first-order PBE0 runs in our DFT code.", "CCSD(T)": "On restricted Hartree–Fock orbitals with a frozen core, in def2-TZVPP, plus MP2's change on going to def2-QZVPP. It isn't extrapolated to a complete basis. Transition metals' outer s and p shells, and the d shells of Ga to Br and In to I, are correlated in these valence bases with no counterpoise correction, which overbinds their saddles and complexes (by up to 26 kJ/mol, or 39%, in a few tests in MP2).", "thermal_terms": "Ideal gases at 1 bar, of rigid rotors with unscaled harmonic vibrations, each in one conformer. The entropy of modes under about 100 cm⁻¹ is damped by Grimme's formula. All the methods share these terms.", "rates": "Transition-state theory from the free reactants over each saddle, with Eckart's tunnelling. That is in series with their meeting, as hard spheres 5 Å across, and with the products' parting, by detailed balance with such a meeting (or for a single product, with its falling apart at kT/h). They're forward rates, in the limit of high pressure, with any complex in a steady state. An error of 10 kJ/mol changes one eightfold at 300 °C. The shared entropies' error can be tenfold too, and isn't in the spread."}, "known_errors": ["Against measurements on small molecules, ωB97M-V missed three of our five marks. Its reaction enthalpies are off by 7 kJ/mol on average (8%) in 27 cases with no transition metal, which passed, and by 20 (24%) in 14 with one, which missed. Its 16 rates of abstraction are off threefold on average, which passed. Its 12 other rates are off twentyfold, and their changes between like cases by 106%, which missed. The worst are its only two of transition metals: Ti(NMe2)4 with NH3 is ten million times too slow, for no known reason, and Fe(CO)4 with H2, which changes spin, 20,000 times too fast. Its 20 activation energies are off by 7 kJ/mol (42%), which missed. In that order CCSD(T), which lacks that Ti case, is off by 6%, 16%, elevenfold, eightfold and 21%. Four more cases have no calculated rate. Nearly all the rates are of silanes and germanes, and none is of Mo, W, Ru, Rh or Ir, nor of an exchange between centres, a silylation, an addition to an oxo or a transfer of O.", "In 47 random cases with a rate, most of them small, a separate search from other random starts gave one over ten times higher in 1 (2%), by 300,000 times, and over ten times lower in 2.", "DFT refines only the potential's lowest saddle for a stage, unless that fails. "], "molecules": {"IrF6": {"spin": "quartet", "reacting_bonds": ["Ir–F 1.83 Å, order 0.96"], "charges_e": ["Ir +0.87"], "dipole_D": 0.0, "symmetry_number": 24}, "Ga(CH3)3": {"spin": "singlet", "reacting_bonds": ["Ga–C 1.97 Å, order 1.03"], "charges_e": ["Ga +0.52"], "dipole_D": 0.0, "symmetry_number": 6}, "Ir(CH3)F5": {"spin": "quartet", "reacting_bonds": ["Ir–C 2.06 Å, order 0.98"], "charges_e": ["Ir +0.80"], "dipole_D": 3.66, "symmetry_number": 4}, "Ga(CH3)2F": {"spin": "singlet", "reacting_bonds": ["Ga–F 1.78 Å, order 0.93"], "charges_e": ["Ga +0.59"], "dipole_D": 2.86, "symmetry_number": 2}}, "reaction_enthalpy_at_298_K_kJ_mol": {"ωB97M-V": -135.4, "PW6B95-D3(BJ)": -133.2, "PBE0-D3(BJ)": -126.1, "r²SCAN-D4": -117.4, "CCSD(T)": -141.3, "range": "23.9 kJ/mol, 18% of their mean size", "signs": "agree"}, "of_which_zero_point_kJ_mol": 1.1, "reaction_entropy_at_298_K_J_mol_K": 36.9, "ωB97M-V_reaction_free_energy_at_1_bar_kJ_mol": {"100 °C": -148.9, "200 °C": -152.2, "300 °C": -155.4, "400 °C": -158.6}, "paths": [{"whole_spin": "quartet", "tries": 128, "path": "The lowest found. A lower one may exist.", "stages": [{"no_barrier": "On the potential the free reactants can fall together into an intermediate with no barrier. ωB97X-D3(BJ) single points at 9 places on that approach, from -94 to -201 kJ/mol over those molecules in their lowest spins, show none over 4 kJ/mol, though one between two of them wouldn't show, and that functional and basis tend to bind more than ωB97M-V does."}, {"imaginary_mode_cm-1": "210i", "enthalpy_over_the_free_reactants_at_298_K_kJ_mol": {"ωB97M-V": -123.6, "PW6B95-D3(BJ)": -111.4, "PBE0-D3(BJ)": -86.0, "r²SCAN-D4": -74.4, "range": "49.2 kJ/mol, 50% of their mean size", "signs": "agree"}, "of_which_zero_point_kJ_mol": -0.3, "entropy_at_298_K_J_mol_K": -142.7, "parting": ["Ir–F 2.36 Å, order 0.22", "Ga–C 4.25 Å, order 0.00"], "forming": ["Ir–C 2.69 Å, order 0.43", "Ga–F 1.90 Å, order 0.54"], "other_bonds_between_the_two": ["F–Ga 2.04 Å, order 0.32"], "charge_on_the_first_reactants_atoms_e": -0.37, "spin_on_them": 2.32, "structure_Å": "Ir 0.00 0.00 0.00; F 1.93 -0.30 -0.29; F 0.56 0.27 -2.28; F -0.17 -1.83 0.05; F 0.23 1.81 -0.19; F 0.37 0.13 1.82; F -1.78 0.29 0.50; Ga 2.44 0.01 -2.24; C 2.80 -1.78 -2.91; H 3.81 -2.11 -2.64; H 2.71 -1.82 -4.01; H 2.08 -2.50 -2.48; C -1.75 -0.66 -1.94; H -2.44 -1.12 -1.22; H -1.96 0.35 -2.28; H -1.16 -1.31 -2.58; C 3.30 1.76 -2.23; H 3.35 2.18 -3.24; H 2.72 2.45 -1.59; H 4.33 1.69 -1.84"}], "lowest_complexes_found": [{"what": "the products' complex", "enthalpy_over_the_free_reactants_at_298_K_kJ_mol": {"ωB97M-V": -355.7, "PW6B95-D3(BJ)": -333.3, "PBE0-D3(BJ)": -311.0, "r²SCAN-D4": -284.2, "range": "71.5 kJ/mol, 22% of their mean size", "signs": "agree"}, "entropy_at_298_K_J_mol_K": -115.9, "parting": ["Ir–F 4.04 Å, order 0.00", "Ga–C 4.82 Å, order 0.00"], "forming": ["Ir–C 2.02 Å, order 1.01", "Ga–F 1.76 Å, order 0.99"], "other_bonds_between_the_two": ["F–Ga 1.88 Å, order 0.59", "F–Ga 2.08 Å, order 0.31"], "charge_on_the_first_reactants_atoms_e": -0.61, "spin_on_them": 2.03}, {"what": "an intermediate that of the reacting bonds has only the old Ir–F and the new Ga–F", "enthalpy_over_the_free_reactants_at_298_K_kJ_mol": {"ωB97M-V": -198.0, "PW6B95-D3(BJ)": -179.0, "PBE0-D3(BJ)": -158.9, "r²SCAN-D4": -134.2, "range": "63.8 kJ/mol, 38% of their mean size", "signs": "agree"}, "entropy_at_298_K_J_mol_K": -94.3, "parting": ["Ir–F 1.98 Å, order 0.51", "Ga–C 4.16 Å, order 0.02"], "forming": ["Ir–C 4.53 Å, order 0.00", "Ga–F 2.04 Å, order 0.36"], "other_bonds_between_the_two": ["F–Ga 2.05 Å, order 0.36"], "charge_on_the_first_reactants_atoms_e": -0.32, "spin_on_them": 2.0}, {"what": "the reactants' complex", "enthalpy_over_the_free_reactants_at_298_K_kJ_mol": {"ωB97M-V": -179.6, "PW6B95-D3(BJ)": -165.3, "PBE0-D3(BJ)": -144.2, "r²SCAN-D4": -118.2, "range": "61.4 kJ/mol, 40% of their mean size", "signs": "agree"}, "entropy_at_298_K_J_mol_K": -121.5, "parting": ["Ir–F 2.01 Å, order 0.42", "Ga–C 2.40 Å, order 0.43"], "forming": ["Ir–C 3.96 Å, order 0.00", "Ga–F 1.95 Å, order 0.46"], "charge_on_the_first_reactants_atoms_e": -0.49, "spin_on_them": 2.01}]}], "rates": {"°C": [100, 200, 300, 400], "log10_rate_constant_cm3_per_molecule_and_s": {"ωB97M-V": [-9.6, -9.6, -9.5, -9.5], "PW6B95-D3(BJ)": [-9.6, -9.6, -9.5, -9.5], "PBE0-D3(BJ)": [-9.6, -9.6, -9.5, -9.5], "r²SCAN-D4": [-9.6, -9.6, -9.5, -9.5], "range": [0.0, 0.0, 0.0, 0.0]}, "ωB97M-V_log10_chance_per_collision": [0.0, 0.0, 0.0, 0.0], "ωB97M-V_limited_at_300_°C_by": "the reactants' meeting, so this is only a ceiling, and the need to line up can make the real rate far lower", "ωB97M-V_tunnelling_factor_at_the_highest_saddle": [1.0, 1.0, 1.0, 1.0]}, "doubts": ["An open 5d shell has strong spin–orbit coupling, which is left out, and can move these energies by tens of kJ/mol.", "Some of these results are doubtful; see the notes after them."], "notes_on_the_results": {"doubts": ["Its highest saddle lies below the free reactants in electronic energy, where transition-state theory overstates the rate.", "At 100 °C and 1 bar a complex's free energy in ωB97M-V is 163 kJ/mol under both the free reactants' and the products'. So once collisions have cooled it the pair can be held there, and the products may come far more slowly than this rate, which counts only free reactants."]}, "run_times": ["search over shapes, conformers and spins, with the learned potential OrbMol-v2, 4 runs (7 to 13 atoms): 19 to 43 s each on 4 vCPUs (AMD EPYC, Intel Xeon).", "ωB97X-D3(BJ) relaxations and vibrations, and single points in four functionals, in PySCF (7 atoms): 3,245 s on 16 vCPUs (AMD EPYC).", "ωB97X-D3(BJ) relaxations and vibrations, and single points in four functionals, in PySCF, 2 runs (10 to 13 atoms): 203 to 341 s each on 4 vCPUs (AMD EPYC, Intel Xeon).", "ωB97X-D3(BJ) relaxations and vibrations, and single points in four functionals, in PySCF (10 atoms): 2,401 s on 8 vCPUs (AMD EPYC).", "search for a reaction's path, with the learned potential OrbMol-v2, 2 runs (20 atoms): 498 to 582 s each on 16 vCPUs (AMD EPYC, Intel Xeon).", "ωB97X-D3(BJ) single points along a path, in PySCF (20 atoms): 2,617 s on 16 vCPUs (Intel Xeon).", "ωB97X-D3(BJ) saddle search and vibrations, and single points in four functionals, in PySCF (20 atoms): 5,219 s on 16 vCPUs (AMD EPYC).", "ωB97X-D3(BJ) relaxation of a complex, its vibrations, and single points in four functionals, in PySCF, 3 runs (20 atoms): 6,132 to 8,240 s each on 16 vCPUs (AMD EPYC, Intel Xeon).", "CCSD(T) in a triple-zeta basis, and MP2 in that and a quadruple-zeta one, in PySCF (7 atoms): 3,029 s on 16 vCPUs (AMD EPYC).", "CCSD(T) in a triple-zeta basis, and MP2 in that and a quadruple-zeta one, in PySCF, 2 runs (10 to 13 atoms): 202 to 567 s each on 8 vCPUs (AMD EPYC, Intel Xeon).", "CCSD(T) in a triple-zeta basis, and MP2 in that and a quadruple-zeta one, in PySCF (10 atoms): 6,511 s on 32 vCPUs (AMD EPYC)."]}